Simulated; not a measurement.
{"formula": "Ba3PbUS6", "space_group": "R-3c", "property": "magnetic ordering temperature, exchange couplings and magnons", "method": {"name": "r²SCAN+rVV10 fit to collinear orders' energies, with a classical Monte Carlo", "program": "The DFT code and UppASD 6.0.2", "known_error": "Our tests had too few crystals with such spins to give its error."}, "notes": ["These values belong to the calculated collinear order, which may well not be the real one, and another order would have others.", "The couplings are from the energies of collinear orders, with the relaxed crystal held. 10 runs were made, in cells of up to 44 atoms. The k-meshes have 16 to 32 points.", "The Curie–Weiss temperature is much rougher than an ordering temperature, and can have the wrong sign where couplings compete.", "With the same couplings, quantum spins S would have mean-field and Curie–Weiss temperatures (S + 1)/S times as large as these classical ones.", "The remaining notes are on the crystal's structure and ground state.", "A partly filled 5f shell has several states in r²SCAN, and a calculation can end in one that is up to 0.1 eV per atom above the lowest, with another gap and another ranking of the magnetic orders.", "The ground state's moments on uranium are the spins alone, without the orbital moments that spin–orbit coupling brings. The real moments on uranium, and their order, may be quite different, or they may vanish.", "r²SCAN puts the filled 5f levels of uranium too high and the empty ones too low, so the real gap may be much wider than r²SCAN's.", "With spin–orbit coupling a gap in r²SCAN+rVV10 is usually too narrow, so it needn't be nearer the real one than the gap without.", "r²SCAN+rVV10 can choose the wrong magnetic order, or give one to a crystal that really has none."], "caution": "Some of these results are doubtful; see the notes after them.", "structure": {"cell": {"a": 12.245, "c": 14.655}, "sites": [["Ba", "18e", 0.372, 0, 0.25], ["Pb", "6a", 0, 0, 0.25], ["U", "6b", 0, 0, 0], ["S", "36f", 0.0264, 0.1902, 0.3912]], "relaxed_in": "r²SCAN+rVV10", "starting_structure": "a guess, made by putting other elements into another crystal's structure, and relaxing or resizing it with learned potentials"}, "values": {"neel_temperature_K": null}, "ground_state": {"method": "r²SCAN+rVV10", "program": "dft", "energy_above_hull_meV_per_atom": 0, "magnetic_order": "antiferromagnetic"}, "notes_on_the_results": {"notes": ["Those differ slightly, which adds to the error of any difference between the runs, and can by itself fail a check.", "The fit is too poor for any of the figures below to be given as a value. Such a misfit comes from couplings of more than two spins, from orbitals that are filled differently in different orders, or from longer couplings than could be fitted.", "They are fitted to E = −Σ J e·e over pairs of unit vectors, so a positive J favours parallel spins. There are 3 couplings, out to 8.6 Å, which take in those of longer bonds. Of the couplings, 2 are too small to tell from none, and taken as none. The fit misses the energies by 4.5 meV per spin, where those energies span 16 meV per spin. The spins are U 2.0 μB, by the orders' net moments. Spin–orbit coupling is left out, and the functional describes the f moments of U badly, so what follows may be far from the truth.", "The chief couplings in meV, each with the first atom's number of such neighbours and how their spins lie: U–U +0.73 (6 at 7.48 Å, 33% opposed).", "All of one atom's couplings add up to: U +1.46 meV. In such a sum each counts as positive where it favours this order. In the model, parallel spins lie 1.5 meV per spin below this order, with the structure held.", "Cooled in UppASD, the model ends in another collinear order, 1.5 meV per spin below this order. That gain is 66.7% of the cooled state's energy. In that state the U–U pairs at 7.48 Å that are opposed in this order have a mean cosine of +1.00. The gain is under twice what the fit misses its own energies by, so it doesn't show which state is really lower.", "In a classical Monte Carlo (UppASD) the cooled state orders at 12 K, against 17 K in mean field. That state isn't the collinear order that was calculated. The Curie–Weiss temperature is +17 K for these classical spins.", "The remaining notes are on the crystal's structure and ground state.", "The ground state's band edges weren't searched for again with spin–orbit coupling, so its gap with that may be too wide."]}, "run_times": {"this_property": ["r²SCAN+rVV10 single point, 5 runs (44 atoms, 16 k-points, spin-polarised): 16 to 74 s each on 16 vCPUs, summing to 3.6 min.", "r²SCAN+rVV10 single point, 5 runs (spin-polarised): from 35 s (22 atoms, 32 k-points) to 2.2 min (44 atoms, 16 k-points) on 16 vCPUs (Intel Xeon), summing to 7.6 min.", "UppASD, classical Heisenberg Monte Carlo temperature scan with the model's ground state (4 spins and 12 couplings per cell, supercells of some thousands of spins): 28 s on 16 vCPUs (AMD EPYC).", "Together these used 3.1 vCPU-hours."]}}